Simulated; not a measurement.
{"series": "In in conducting carbides, between the sites", "what_changes": "the host", "about": "These values are gathered from the members' own records, and the series may have further members that aren't given here. A pair of members is compared in the methods that have both. The methods disagree on it if two put it in opposite orders, each by more than any stated margin, and it's otherwise too close to tell if one is within that margin. Signs are counted likewise. A percentage is null where the mean size is within the margin. Agreement between methods doesn't show that they're right.", "quantities": [{"quantity": "the solution energy from the guest's element, in eV", "methods_and_checks": [{"for": ["TiC", "Ti₂AlC", "Ti₃SiC₂", "V₂AlC", "ZrC", "NbC", "Mo₂C", "hexagonal MoC", "HfC", "TaC", "Ta₂AlC", "Ta₂C", "WC", "W₂C"], "about": "Calculated in the DFT code at 0 K, at r²SCAN's structures, which began from a learned potential's search. The other methods are single points. These solution energies haven't been checked against measurements."}, {"for": ["VC"], "about": "The other methods are single points. These solution energies haven't been checked against measurements."}], "members": [{"member": "TiC", "note": "In its lowest form the guest has taken a host atom's site, and pushed that atom out.", "r²SCAN": 9.21, "PBEsol": 8.71, "RPBE": 8.77, "optB86b-vdW": 8.92}, {"member": "Ti₂AlC", "note": "In its lowest form the guest has taken a host atom's site, and pushed that atom out.", "r²SCAN": 0.81, "PBEsol": 0.85, "RPBE": 1.03, "optB86b-vdW": 0.87}, {"member": "Ti₃SiC₂", "note": "In its lowest form the guest has taken a host atom's site, and pushed that atom out.", "r²SCAN": 1.82, "PBEsol": 1.89, "RPBE": 2.01, "optB86b-vdW": 2.08}, {"member": "VC"}, {"member": "V₂AlC", "note": "In its lowest form the guest has taken a host atom's site, and pushed that atom out.", "r²SCAN": 4.43, "PBEsol": 4.31, "RPBE": 4.3, "optB86b-vdW": 4.21}, {"member": "ZrC", "note": "In its lowest form the guest has taken a host atom's site, and pushed that atom out.", "r²SCAN": 8.5, "PBEsol": 8.03, "RPBE": 8.27, "optB86b-vdW": 8.34}, {"member": "NbC", "note": "In its lowest form the guest has taken a host atom's site, and pushed that atom out. Its own record lists a doubt.", "r²SCAN": 11.07, "PBEsol": 10.65, "RPBE": 10.77, "optB86b-vdW": 10.8}, {"member": "Mo₂C", "r²SCAN": 7.66, "PBEsol": 7.78, "RPBE": 7.87, "optB86b-vdW": 7.59}, {"member": "hexagonal MoC", "note": "In its lowest form the guest has taken a host atom's site, and pushed that atom out.", "r²SCAN": 12.16, "PBEsol": 11.84, "RPBE": 11.97, "optB86b-vdW": 11.88}, {"member": "HfC", "note": "In its lowest form the guest has taken a host atom's site, and pushed that atom out.", "r²SCAN": 10.06, "PBEsol": 9.44, "RPBE": 9.7, "optB86b-vdW": 9.72}, {"member": "TaC", "note": "In its lowest form the guest has taken a host atom's site, and pushed that atom out.", "r²SCAN": 12.91, "PBEsol": 12.59, "RPBE": 12.58, "optB86b-vdW": 12.56}, {"member": "Ta₂AlC", "note": "In its lowest form the guest has taken a host atom's site, and pushed that atom out.", "r²SCAN": 2.86, "PBEsol": 2.72, "RPBE": 2.96, "optB86b-vdW": 2.78}, {"member": "Ta₂C", "note": "In its lowest form the guest has taken a host atom's site, and pushed that atom out.", "r²SCAN": 9.07, "PBEsol": 8.32, "RPBE": 8.79, "optB86b-vdW": 8.37}, {"member": "WC", "note": "In its lowest form the guest has taken a host atom's site, and pushed that atom out.", "r²SCAN": 14.68, "PBEsol": 14.14, "RPBE": 14.35, "optB86b-vdW": 14.24}, {"member": "W₂C", "r²SCAN": 7.91, "PBEsol": 7.71, "RPBE": 8.01, "optB86b-vdW": 7.56}]}, {"quantity": "the migration barrier as an interstitial, along the easiest direction, in eV", "methods_and_checks": [{"for": ["TiC", "Ti₂AlC", "V₂AlC", "ZrC", "NbC", "Mo₂C", "hexagonal MoC", "HfC", "TaC", "Ta₂AlC", "Ta₂C", "WC", "W₂C"], "about": "Calculated in the DFT code at 0 K, at r²SCAN's structures, which began from a learned potential's search. The other methods are single points. Interstitials' barriers in compounds haven't been checked against measurements."}, {"for": ["VC"], "about": "The other methods are single points. Interstitials' barriers in compounds haven't been checked against measurements."}], "members": [{"member": "TiC", "note": "In its lowest form the guest has taken a host atom's site, and pushed that atom out.", "r²SCAN": 4.43, "PBEsol": 4.89, "RPBE": 4.51, "optB86b-vdW": 4.62}, {"member": "Ti₂AlC", "note": "In its lowest form the guest has taken a host atom's site, and pushed that atom out.", "r²SCAN": 0.78, "PBEsol": 0.74, "RPBE": 0.78, "optB86b-vdW": 0.77}, {"member": "VC"}, {"member": "V₂AlC", "note": "In its lowest form the guest has taken a host atom's site, and pushed that atom out.", "r²SCAN": 1.01, "PBEsol": 0.94, "RPBE": 0.99, "optB86b-vdW": 0.96}, {"member": "ZrC", "note": "In its lowest form the guest has taken a host atom's site, and pushed that atom out.", "r²SCAN": 3.02, "PBEsol": 3.68, "RPBE": 3.31, "optB86b-vdW": 3.38}, {"member": "NbC", "note": "In its lowest form the guest has taken a host atom's site, and pushed that atom out. Its own record lists a doubt.", "r²SCAN": 3.32, "PBEsol": 4.01, "RPBE": 3.58, "optB86b-vdW": 3.7}, {"member": "Mo₂C", "r²SCAN": 0.68, "PBEsol": 0.55, "RPBE": 0.52, "optB86b-vdW": 0.55}, {"member": "hexagonal MoC", "note": "In its lowest form the guest has taken a host atom's site, and pushed that atom out.", "r²SCAN": 2.1, "PBEsol": 2.36, "RPBE": 2.13, "optB86b-vdW": 2.2}, {"member": "HfC", "note": "In its lowest form the guest has taken a host atom's site, and pushed that atom out.", "r²SCAN": 2.91, "PBEsol": 3.57, "RPBE": 3.09, "optB86b-vdW": 3.25}, {"member": "TaC", "note": "In its lowest form the guest has taken a host atom's site, and pushed that atom out.", "r²SCAN": 3.22, "PBEsol": 3.64, "RPBE": 3.37, "optB86b-vdW": 3.48}, {"member": "Ta₂AlC", "note": "In its lowest form the guest has taken a host atom's site, and pushed that atom out. Its own record lists a doubt.", "r²SCAN": 0.16, "PBEsol": 0.14, "RPBE": 0.15, "optB86b-vdW": 0.14}, {"member": "Ta₂C", "note": "In its lowest form the guest has taken a host atom's site, and pushed that atom out.", "r²SCAN": 3.28, "PBEsol": 3.33, "RPBE": 3.09, "optB86b-vdW": 3.27}, {"member": "WC", "note": "In its lowest form the guest has taken a host atom's site, and pushed that atom out.", "r²SCAN": 1.59, "PBEsol": 1.71, "RPBE": 1.52, "optB86b-vdW": 1.61}, {"member": "W₂C", "r²SCAN": 0.94, "PBEsol": 1.08, "RPBE": 0.9, "optB86b-vdW": 1.05}]}]}